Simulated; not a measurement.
{"material": "I4/mmm KrF₂(101) on F-43m GaAs(110)", "family": "junctions of semiconductors and insulators", "design": {"substrate": "GaAs", "film": "KrF2", "fit": 1}, "method": "Our DFT code. r²SCAN+rVV10 with PAW at 480 eV and a dipole correction, on two stoichiometric slabs that meet at one interface, in vacuum. A metal's slab is about 12 Å thick, and another's about 18 to 22 Å, or less in the densest crystals. The learned potential PET-MAD, with D3, thins the strained film, relaxes each slab's far face, and searches the placings of a few stored endings. It moves a magnetic metal, and some other magnets, only as a whole, and those thin as a usual metal does. For up to three pairs of endings, DFT then relaxes up to 6 Å on each side of the interface, with the rest of the film rigid, and the same atoms of each slab alone. The values are those of the pair with the highest work of separation less the cost of its two cuts, which is the potential's less what the bare slabs gain in DFT. Band edges are the unstrained bulk crystals' in HSE06, plus spin–orbit shifts from r²SCAN in VASP where an element is as heavy as Cu (in a magnet, only with Se, Br, Te or I). They are lined up by the atoms' potentials in each slab's middle, and followed to the interface along any field there. Where a metal's carriers enter r²SCAN's own bands, they are read just behind the relaxed atoms. The crystals were relaxed once beforehand in VASP's r²SCAN+rVV10, and PET-MAD ranked their faces.", "check_against_measurements": {"summary": "The valence offsets were compared with published measurements on 103 pairs, whatever face was measured, and the conduction offsets on 40, many of them derived from measured gaps. They were 0.91 and 0.93 eV off (root mean square). Half of the valence offsets were within 0.38 eV, but 19 missed by over 1 eV, and the worst by 3.9 eV. Sorted afterwards, those with a face that is said to be made neutral by a partly filled plane, or with a warning of a field, did no better than predicting no change, and those with a gap of over 6 eV were about 1.2 eV off. The work and the dipole are unchecked. About a fifth of the library was added after this comparison: most of its magnets, ordered alloys and semimetals, every crystal of over 24 atoms, and those with Pr, Nd or a noble gas.", "properties": {"valence offset": {"bar": "missed, with a mean error in a change of 0.92 eV, against a bar of 0.35 and 1.76 for predicting no change", "least_change_taken_as_resolved": "0.95 eV"}, "conduction offset": {"bar": "missed, with a mean error in a change of 0.70 eV, against a bar of 0.35 and 1.42 for predicting no change", "least_change_taken_as_resolved": "0.95 eV"}}}, "known_limit": "Our DFT code often warns that a k-mesh, which is shifted off Γ, lacks the crystal's symmetry. For 107 bulk crystals with that warning, the HSE06 gaps were within 0.1 eV of VASP's. Its effect on the slabs is untested.", "no_result": "In the learned potential PET-MAD the two crystals' atoms mix at once, so the search found no abrupt interface.", "run_times": ["r²SCAN+rVV10 potentials and edges of a bulk crystal in our DFT code, 2 runs (2 to 3 atoms): 4 to 9 s each on 16 vCPUs (AMD EPYC, Intel Xeon).", "HSE06 band edges of a bulk crystal in our DFT code, 2 runs (2 to 3 atoms): 5 to 11 s each on 16 vCPUs (AMD EPYC, Intel Xeon)."]}